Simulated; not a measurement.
{"property": "nucleation of a metal on a surface: a small cluster, flat against heaped", "metal": "Mn", "atoms": 5, "substrate": "bare monoclinic HfO₂(-111)", "series": ["Mn clusters on bare monoclinic HfO₂(-111), by the number of atoms", "Clusters of 5 atoms on bare monoclinic HfO₂(-111), by the metal", "Clusters of 5 Mn atoms, by the substrate"], "slab": "The slab was cut from the bulk crystal, with 3 trilayers, of which the lowest is held. Its back is bare and relaxed. Its cell has 108 atoms.", "method": "Plane-wave PAW DFT, with a dipole correction, a 2×2 k-mesh and 0.03 eV of Gaussian smearing, from which the energies are extrapolated to none. r²SCAN+rVV10 (cutoff 570 eV) chose the structures. PBEsol (510 eV) and rev-vdW-DF2 (510 eV) relaxed those again wherever they give a value, with no wider search. All are on r²SCAN+rVV10's lattice. In the DFT code each final energy had a search for lower electronic states with collinear spins, which doesn't try every magnetic order. There is no spin–orbit, zero-point or thermal term, and no vibrations were calculated. The free atom is in each method's lowest state, which needn't be the real atom's.", "search": "The learned potentials PET-MAD-S v1.6.0 and PET-OMat-S v1.0.0 (with D3) and a third one relaxed 530 random, grown and altered starts, and any that split or came within 4.3 Å of its periodic image was dropped. r²SCAN+rVV10 at 450 eV on a 1×1 k-mesh shifted off Γ began to relax 29 of their low structures, and went on with 9, of which 3 had the full settings. A potential also chose some of the relaxations' steps, but every structure here ends on DFT's own forces (at most 0.06 eV/Å, or 0.08 in the other relaxed methods).", "definitions": "A cluster is heaped if an atom sits on top of others, or stands over 1.2 Å above one and clearly further from the slab, so an upright one counts. Any other is called flat, and can be tilted, puckered or even three-dimensional. Either may be a saddle. One under which a bond of the slab has parted counts apart, as reacted. Reactions, alloying and defects weren't searched for. But for their difference, the energies are of the lower of flat and heaped, and a positive binding is a gain.", "known_errors": "This method missed our own marks against measurements. In r²SCAN+rVV10, dimers' binding on metals had a median error of 47% (0.09 eV; always guessing the measured median gives 34%), too strong in 6 of 14, with the right sign in 10 of 11 changes over 0.1 eV. Lone atoms' binding, nearly all on metals, had a median error of 26% (0.53 eV; always guessing the measured median gives 15%), too strong in 21 of 26, with the right sign in 48 of 62 changes over 0.1 eV. Whether the flat cluster of six is the lower gave the observed wetting in 50 of 59 pairs, and wrongly said 'wets' in 9 and 'does not wet' in 0, while guessing that metals alone are wetted gets 50. No nitride, silica or passivated face was among these. A search of twice the effort from another seed, on 25 random pairs of this sort, ended over 0.1 eV lower for 8 of 129 structures and as much higher for 1 (by at most 1.2 eV, or 11% of that one's binding against free atoms). It found 6 forms that the first hadn't, and missed 3. With a denser mesh (and a metal one layer thicker) or a wider sheet, the binding per atom of 12 clusters of four against free atoms moved by at most 0.09 eV (2%). Heaped less flat moved by at most 0.11 eV (10% of its mean size), but for one case whose new search missed the lowest heap, by 2.0 eV.", "doubts": ["Some of these results are doubtful; see the notes after them."], "energies_eV": {"heaped less flat, for the whole cluster (positive if flat is lower)": {"r²SCAN+rVV10": 0.04, "PBEsol": -0.15}, "binding per atom, against lone adatoms": {"r²SCAN+rVV10": 0.63, "PBEsol": 1.11, "rev-vdW-DF2": 0.94}, "binding of the last atom, against a lone adatom": {"r²SCAN+rVV10": 0.89, "PBEsol": 2.03, "rev-vdW-DF2": 1.74}, "binding per atom, against free atoms": {"r²SCAN+rVV10": 2.16, "PBEsol": 2.65, "rev-vdW-DF2": 2.23}, "binding against two clusters, of 3 and 2 atoms": {"r²SCAN+rVV10": 1.33, "PBEsol": 2.71, "rev-vdW-DF2": 2.53}}, "agreement_on_the_sign": {"heaped less flat, for the whole cluster (positive if flat is lower)": "too close to tell, as a value is within 0.05 eV of zero", "binding per atom, against lone adatoms": "all 3 methods agree"}, "changes_of_form": ["In rev-vdW-DF2 the flat cluster became heaped.", "The methods' values for the flat cluster are of unlike magnetic states, whose atoms' moments sum to 21.3 μB in r²SCAN+rVV10, 10.6 μB in PBEsol and 10.7 μB in rev-vdW-DF2."], "structures_in_r²SCAN+rVV10": {"surface_cell_ang": [[11.87, 0.0], [-4.94, 11.03]], "flat": {"shape": "three-dimensional", "raised_atoms": 0, "distances_between_neighbours_ang": [2.58, 2.59, 2.62, 2.64, 2.69, 2.9, 2.92], "each_atom's_nearest_in_the_slab_ang": ["O 2.18", "Hf 3.08, O 3.12, O 3.45", "O 2.02", "O 2.01", "O 1.95"], "heights_over_the_clean_slab's_highest_atom_but_H_ang": [1.29, 1.64, 1.05, 0.98, 1.0], "largest_move_of_a_slab_atom_but_H_ang": 0.46, "bader_charge_e": 1.14, "atoms'_Hirshfeld_moments_muB": [4.3, 4.4, 3.9, 4.5, 4.4], "moment_of_the_cell_muB": 21.0, "highest_filled_and_lowest_empty_level_on_the_mesh_from_the_vacuum_eV": [-3.77, -3.05], "binding_within_the_cluster_lifted_off_and_frozen_eV": 4.64, "binding_of_that_frozen_cluster_to_the_slab_eV": 6.15, "distance_to_its_periodic_image_ang": 6.7, "atoms_from_its_middle_ang": ["Mn 1.04 1.71 0.10", "Mn -0.84 -0.19 0.45", "Mn 1.59 -0.81 -0.14", "Mn 0.01 -2.90 -0.21", "Mn -1.81 2.18 -0.19"], "nearest_slab_atoms_ang": ["O -1.15 3.75 -1.16", "O -1.64 -3.51 -1.17", "O 2.07 -0.89 -2.10", "O 1.78 2.99 -1.51", "O 1.09 -4.51 -1.58", "O -1.27 1.38 -2.59", "O -3.83 2.94 -1.63", "Hf -0.05 -0.42 -2.52", "Hf -3.23 0.65 -2.26", "O 0.32 -2.47 -3.11", "Hf 3.03 1.05 -2.03", "Hf -0.65 -4.41 -2.77", "O -2.02 -1.05 -2.31", "Hf 2.39 -2.94 -2.27", "Hf 0.01 2.97 -2.75", "O 4.58 0.15 -1.18", "Hf -2.66 4.72 -2.14"]}, "heaped": {"shape": "three-dimensional", "raised_atoms": 1, "distances_between_neighbours_ang": [2.48, 2.54, 2.55, 2.59, 2.79, 2.8, 2.91, 2.99], "each_atom's_nearest_in_the_slab_ang": ["O 2.11, O 2.24", "O 1.92", "O 2.19, O 2.33", "O 2.04", "O 4.18"], "heights_over_the_clean_slab's_highest_atom_but_H_ang": [0.82, 1.52, 1.09, 1.23, 2.79], "largest_move_of_a_slab_atom_but_H_ang": 0.28, "bader_charge_e": 1.07, "atoms'_Hirshfeld_moments_muB": [4.2, -4.5, 3.9, 4.2, -4.6], "moment_of_the_cell_muB": 3.0, "highest_filled_and_lowest_empty_level_on_the_mesh_from_the_vacuum_eV": [-3.71, -3.13], "binding_within_the_cluster_lifted_off_and_frozen_eV": 5.29, "binding_of_that_frozen_cluster_to_the_slab_eV": 5.46, "distance_to_its_periodic_image_ang": 8.2, "atoms_from_its_middle_ang": ["Mn -0.17 2.04 -0.67", "Mn -0.07 -2.12 0.03", "Mn -1.74 -0.25 -0.40", "Mn 1.94 -0.04 -0.26", "Mn 0.05 0.37 1.30"], "nearest_slab_atoms_ang": ["O -0.60 -3.17 -1.49", "O 2.92 -0.56 -1.97", "O -0.10 3.99 -1.46", "O -3.41 -0.31 -1.82", "O -0.26 1.80 -2.90", "O -1.08 -0.61 -2.61", "Hf 0.89 -0.01 -2.82", "Hf -2.27 1.26 -2.67", "Hf -2.30 -2.27 -2.39", "Hf 1.12 3.38 -3.03", "O -2.81 3.29 -2.08", "Hf 3.97 1.48 -2.31"]}}, "lone_adatom": {"binding_against_the_free_atom_eV": {"r²SCAN+rVV10": 1.52, "PBEsol": 1.54, "rev-vdW-DF2": 1.29}, "in_r²SCAN+rVV10": {"each_atom's_nearest_in_the_slab_ang": ["O 2.00"], "heights_over_the_clean_slab's_highest_atom_but_H_ang": [1.14], "largest_move_of_a_slab_atom_but_H_ang": 0.25, "bader_charge_e": 0.32, "atoms'_Hirshfeld_moments_muB": [5.0], "moment_of_the_cell_muB": 5.0, "highest_filled_and_lowest_empty_level_on_the_mesh_from_the_vacuum_eV": [-4.29, -2.48]}}, "free_atom's_unpaired_electrons": {"r²SCAN+rVV10": 5.0, "PBEsol": 5.0, "rev-vdW-DF2": 5.0, "HSE06+D3(BJ)": 5.0}, "clean_slab_in_r²SCAN+rVV10": {"band_edges_from_the_vacuum_on_a_2x2_mesh_through_Gamma_eV": [-6.84, -2.35]}, "other_runs": "Those of the lone adatom, the clean slab and the other references are in this pair's record of two atoms, and each smaller cluster's in its own.", "notes_on_the_results": {"doubts": ["With 1 Mn a reacted structure lies lower in r²SCAN+rVV10, so the intact ones that the energies use are only metastable.", "The program questioned the state or energy of the heaped cluster of 4 in PBEsol (unconfirmed_state) and the heaped cluster of 4 in HSE06+D3(BJ) (dispersion_reference_change)."]}, "run_times": ["relaxations with a learned potential, and not DFT, 5 runs (113 atoms): 1 to 24 s each on one shared H100.", "search for a cluster's structures on the learned potential PET-MAD-S v1.6.0 (113 atoms): 1,255 s on 8 vCPUs (Intel Xeon).", "search for a cluster's structures on the learned potential PET-OMat-S v1.0.0 (113 atoms): 684 s on 8 vCPUs (Intel Xeon).", "r²SCAN+rVV10 points of a first look at a cluster, in the DFT code, 13 runs (113 atoms): 427 to 1,582 s each on 8 vCPUs (AMD EPYC, AMD EPYC 9755, Intel Xeon).", "r²SCAN+rVV10 points of a first look at a cluster (first steps chosen on PET-MAD-S v1.6.0, corrected to them), in the DFT code, 8 runs (113 atoms): 586 to 2,451 s each on 8 vCPUs (AMD EPYC, Intel Xeon).", "r²SCAN+rVV10 points of a first look at a cluster (first steps chosen on PET-OMat-S v1.0.0, corrected to them), in the DFT code, 8 runs (113 atoms): 451 to 1,615 s each on 8 vCPUs (AMD EPYC, Intel Xeon).", "r²SCAN+rVV10 points that relax a cluster, in the DFT code, 5 runs (113 atoms): 529 to 2,054 s each on 8 vCPUs (AMD EPYC, Intel Xeon).", "r²SCAN+rVV10 points that relax a cluster (first steps chosen on PET-OMat-S v1.0.0, corrected to them), in the DFT code, 4 runs (113 atoms): 520 to 1,453 s each on 8 vCPUs (AMD EPYC, Intel Xeon).", "r²SCAN+rVV10 points that relax a cluster, with the search for lower states, in the DFT code (113 atoms): 1,693 s on 16 vCPUs (AMD EPYC).", "r²SCAN+rVV10 points that relax a cluster, with the search for lower states (first steps chosen on PET-OMat-S v1.0.0, corrected to them), in the DFT code, 2 runs (113 atoms): 2,194 to 5,427 s each on 16 vCPUs (AMD EPYC, AMD EPYC 9755).", "PBEsol points that relax a cluster, with the search for lower states, in the DFT code (113 atoms): 3,355 s on 16 vCPUs (AMD EPYC).", "rev-vdW-DF2 points that relax a cluster, with the search for lower states, in the DFT code, 2 runs (113 atoms): 3,152 to 6,374 s each on 16 vCPUs (AMD EPYC 9755, Intel Xeon).", "r²SCAN+rVV10 single points of a cluster lifted off its slab, with the search for lower states, in the DFT code, 2 runs (5 atoms): 816 to 1,400 s each on 8 vCPUs (Intel Xeon).", "PBEsol points that relax a cluster, with the search for lower states (first steps chosen on PET-OMat-S v1.0.0, corrected to them), in the DFT code (113 atoms): 7,454 s on 16 vCPUs (Intel Xeon).", "rev-vdW-DF2 points that relax a cluster, with the search for lower states (first steps chosen on PET-OMat-S v1.0.0, corrected to them), in the DFT code (113 atoms): 2,682 s on 16 vCPUs (Intel Xeon)."]}